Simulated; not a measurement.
{"material": "Fd-3m LaRh₂(100) on P4/nmm LaCuOS(001)", "family": "metals on semiconductors and insulators", "design": {"substrate": "LaCuOS", "film": "LaRh2", "fit": 1}, "method": "One abrupt interface between two stoichiometric slabs in vacuum, at 0 K, with the film strained to the substrate. Indices are on the axes of each space group's standard setting. Each crystal was relaxed beforehand in r²SCAN+rVV10 in VASP. The learned potential PET-MAD ranked its faces and endings, and with D3 chose the arrangement, and but for magnetic metals and some other magnets set the film's thinning and inner displacements and each slab's far face, which DFT holds as they are. r²SCAN+rVV10 in our DFT code (PAW, 480 eV, dipole correction) relaxed up to 6 Å on each side of the interface, and the same atoms of each slab alone, for up to three pairs of endings. The values are those of the pair with the highest work of separation less the cost of its two cuts, which is the potential's less what the bare slabs gain in DFT. Band edges are those of the unstrained bulk crystals in HSE06, plus any spin–orbit shift from r²SCAN in VASP, lined up by the atoms' potentials in each slab's middle, and followed to the interface along any field there.", "check_against_measurements": {"summary": "The barriers were compared with published measurements on 249 pairs, whatever face was measured and with a pair's two barriers related by its measured gap, and were 0.45 eV off for electrons and 0.53 for holes (root mean square), with the largest misses on wide gaps. Their differences between two substrates under one metal beat predicting none, though for electrons only narrowly without the gaps of over 5 eV, but those between two metals on one substrate didn't: they were 0.44 eV off against 0.38, though 70% of those measured at 0.2 eV or more had the right sign. The works were compared with those of 62 pairs, mostly from liquid drops on ceramics or glass and then raised by 28% (the median by which the solid metals' calculated surface energies exceed their liquids' measured surface tensions), and were 0.76 J/m² too high on average, most of all on nitrides, SiC and diamond, and their differences were worse than predicting none (1.04 against 0.54 J/m²). The dipole is unchecked. Where two metals' barriers were calculated to differ by 0.65 eV or more, the measured difference was typically a third of that, so a ranking of metals is the calculation's, and may not hold in real contacts. The 25 electron barriers that were calculated at 0.6 eV or less, with 1.5 eV or more for holes, were 0.5 eV too low on average. About a fifth of the library was added after this comparison: most of its magnets, ordered alloys and semimetals, every crystal of over 24 atoms, and those with Pr, Nd or a noble gas. Eleven electron barriers with those metals, seven of them Cr's, were then 0.77 eV off, or 0.43 without Cr on BN, which was 2.2 eV too low. Three more were stopped unfinished.", "properties": {"electron barrier": {"bar": "missed, with an error in a change of substrate of 0.63 eV, against a bar of 0.40 and 1.31 for predicting no change", "least_change_taken_as_resolved": "0.65 eV"}, "hole barrier": {"bar": "missed, with an error in a change of substrate of 0.80 eV, against a bar of 0.40 and 1.71 for predicting no change", "least_change_taken_as_resolved": "0.8 eV"}}, "failed": {"a barrier's change between two metals on one substrate": "an error of 0.44 eV, against a bar of 0.40 and 0.38 for predicting no change", "work of separation": "an error in a change of 1.04 J/m², against a bar of 0.45 and 0.54 for predicting no change"}}, "known_limit": "Against measurements of liquid metals on crystals with a gap, this method's works of separation did worse than predicting no change. They are those of ideal, clean faces, and can be many times the measured ones, above all on diamond, SiC and nitrides.", "warnings": ["Nothing tests how far the two crystals would react in time, or whether this interface could be grown. Other faces, endings or oxygen contents can give very different values."], "caution": "Some of these results are doubtful; see the notes after them.", "substrate": {"formula": "LaCuOS", "space_group": "P4/nmm", "lattice_lengths_A": [3.965, 3.965, 8.464], "face": "(001)", "cells_in_the_ending": 1, "outer_planes_before_relaxing": "Cu, S at 1.3 Å, La at 3.0 Å (the cut goes through a plane of Cu₂, and leaves it partly filled, with Cu)", "on_the_relaxed_bare_face": "each element's outermost atom lies at a depth of 0.0 Å for Cu, 0.5 Å for S, 2.4 Å for La and 3.7 Å for O", "hse06_gap_eV": 2.86, "r2scan_rvv10_gap_without_spin_orbit_coupling_eV": 1.91, "spin_orbit_coupling_included": true, "bare_ionisation_energy_eV": 5.85, "bare_electron_affinity_eV": 2.99}, "film": {"formula": "LaRh2", "space_group": "Fd-3m", "lattice_lengths_A": [7.628, 7.628, 7.628], "face": "(100)", "cells_in_the_ending": 1, "outer_planes_before_relaxing": "Rh, La at 1.0 Å, Rh₂ at 1.9 Å, La at 2.9 Å (the cut goes through a plane of Rh₂, and leaves it partly filled, with Rh)", "on_the_relaxed_bare_face": "each element's outermost atom lies at a depth of 0.0 Å for Rh and 0.3 Å for La", "note": "The lattice lengths are the unstrained crystal's, and the bare levels the strained film's.", "bare_work_function_eV": 3.4}, "fit": "1 cell of LaRh₂(100) on 2 of LaCuOS(001), with [01-1] along [110], in 31.4 Å² and 69 atoms; the film is strained by +4.0% and +4.0% in the plane and −5.3% along its normal", "values": {"electron_barrier_eV": 1.87, "hole_barrier_eV": 0.99, "work_of_separation_J_per_m2": 2.74, "shortest_distance_across_A": 2.37, "interface_dipole_eV": -1.46}, "standard_errors": {}, "definitions": {"electron_barrier_eV": "The substrate's conduction edge less the Fermi level.", "hole_barrier_eV": "The Fermi level less the substrate's valence edge.", "work_of_separation_J_per_m2": "The energy to part the interface into two relaxed slabs, with the film still strained.", "shortest_distance_across_A": "The shortest distance between an atom of the substrate and one of the film.", "interface_dipole_eV": "How far joining raises the film's levels against the substrate's, from where a common vacuum level puts them."}, "search": ["the learned potential PET-MAD, with D3's dispersion, relaxed 30 placings of 3 pairs of endings, and has a work of separation of 2.95 J/m² for this one", "LaCuOS ends, before relaxing and in one cell of its face, in Cu, S at 1.3 Å, La at 3.0 Å (the cut goes through a plane of Cu₂, and leaves it partly filled, with Cu)", "LaRh₂ ends, before relaxing and in one cell of its face, in Rh, La at 1.0 Å, Rh₂ at 1.9 Å, La at 2.9 Å (the cut goes through a plane of Rh₂, and leaves it partly filled, with Rh)"], "other_endings": ["in the same DFT with LaRh₂ ending in La, Rh₂ at 1.0 Å, La at 1.9 Å, Rh₂ at 2.9 Å, which ranks 0.27 J/m² behind: electron barrier 1.76 eV, hole barrier 1.09 eV, dipole −2.06 eV and work of separation 2.31 J/m², with a bare work function of 2.69 eV for LaRh₂ and Rh–Cu nearest across (its joined cell's furthest atom, of Cu, moved 2.85 Å; less sure, for a rearranged joined cell and a rearranged bare slab)", "in the same DFT with LaRh₂ ending in Rh₂, La at 1.0 Å, Rh₂ at 1.9 Å, La at 2.9 Å, which ranks 0.52 J/m² behind: electron barrier 1.74 eV, hole barrier 1.11 eV, dipole −0.73 eV and work of separation 2.13 J/m², with a bare work function of 4.00 eV for LaRh₂ and Rh–S nearest across (its joined cell's furthest atom, of Cu, moved 0.61 Å; less sure, for a rearranged bare slab)"], "bonding": "shortest distance across 2.37 Å (Rh–S, the film's atom first); contacts within 1.17 times their covalent radii and 0.7 Å of both atoms' shortest: Rh–S 3.2 per nm² at 2.37 Å, Rh–Cu 22.3 per nm² at 2.52–3.04 Å, La–S 6.4 per nm² at 2.97–3.00 Å, La–Cu 9.5 per nm² at 3.01–3.18 Å", "structure": {"cell_A": [[3.965, 3.965, 0.0], [-3.965, 3.965, 0.0], [0.0, 0.0, 51.2]], "symbols": "Cu S La O O La S Cu Cu S La O O La S Cu Cu S La O O La S Cu Cu S La O O La S Cu Cu S La O O La S Cu Cu S La O O La S Cu Rh La Rh Rh La Rh Rh La Rh Rh La Rh Rh La Rh Rh La Rh Rh La Rh", "substrate_atoms": 48, "positions_from_the_learned_potential_A": [[-0.01, 7.92, 6.88], [0.0, 1.97, 7.67], [-1.98, 3.97, 9.42], [-3.96, 3.96, 10.66], [-1.98, 5.95, 10.68], [0.0, 1.98, 11.94], [-1.98, 3.96, 13.53], [0.0, 0.0, 14.88], [1.98, 1.98, 14.88], [0.0, 1.98, 16.23], [-1.98, 3.96, 17.85], [0.0, 0.0, 19.11], [1.98, 1.98, 19.11], [0.0, 1.98, 20.38], [-1.98, 3.96, 22.0], [0.0, 0.0, 23.34], [1.98, 1.98, 23.34], [0.0, 1.98, 24.69], [-1.98, 3.96, 26.31], [-0.0, 7.93, 27.56], [-1.98, 5.95, 27.56], [-0.0, 1.98, 28.82], [-1.87, 3.98, 30.41], [1.82, 1.98, 31.63], [-0.01, 3.95, 6.88], [0.0, 5.94, 7.67], [1.98, 3.97, 9.42], [0.0, 3.96, 10.66], [-1.98, 1.98, 10.68], [0.0, 5.95, 11.94], [1.98, 3.96, 13.53], [0.0, 3.96, 14.88], [-1.98, 1.98, 14.88], [-0.0, 5.95, 16.23], [1.98, 3.96, 17.85], [0.0, 3.96, 19.11], [-1.98, 1.98, 19.11], [-0.0, 5.95, 20.38], [1.98, 3.96, 22.0], [0.0, 3.96, 23.34], [-1.98, 1.98, 23.34], [-0.0, 5.95, 24.69], [1.98, 3.96, 26.31], [-0.0, 3.97, 27.55], [1.98, 5.94, 27.57], [0.0, 5.96, 28.84], [1.88, 3.92, 30.41], [-0.94, 0.99, 32.07], [-1.35, 2.92, 44.32], [0.08, 0.47, 44.01], [-1.15, 5.11, 42.82], [0.79, 3.18, 42.82], [1.67, 6.02, 42.01], [2.89, 3.26, 41.22], [0.83, 1.2, 41.1], [-0.25, 4.08, 40.19], [-1.17, 1.18, 39.3], [-3.15, 3.16, 39.3], [1.8, 2.17, 38.39], [-1.17, 3.16, 37.49], [0.81, 5.14, 37.49], [3.78, 4.14, 36.6], [-1.15, 5.12, 35.66], [0.8, 3.17, 35.66], [-2.1, 2.19, 34.76], [2.86, 3.05, 33.9], [0.82, 1.18, 33.89], [-0.03, 4.12, 32.73], [-3.04, 3.07, 32.26]], "relaxed_positions_A": [[-0.01, 7.92, 6.88], [0.0, 1.97, 7.67], [-1.98, 3.97, 9.42], [-3.96, 3.96, 10.66], [-1.98, 5.95, 10.68], [0.0, 1.98, 11.94], [-1.98, 3.96, 13.53], [0.0, 0.0, 14.88], [1.98, 1.98, 14.88], [0.0, 1.98, 16.23], [-1.98, 3.96, 17.85], [0.0, 0.0, 19.11], [1.98, 1.98, 19.11], [0.0, 1.98, 20.38], [-1.98, 3.96, 22.0], [0.0, 0.0, 23.34], [1.98, 1.98, 23.34], [0.0, 1.98, 24.69], [-1.98, 3.97, 26.31], [-0.0, 7.93, 27.57], [-1.98, 5.95, 27.58], [0.0, 1.98, 28.83], [-1.85, 3.99, 30.44], [1.81, 1.96, 31.67], [-0.01, 3.95, 6.88], [0.0, 5.94, 7.67], [1.98, 3.97, 9.42], [0.0, 3.96, 10.66], [-1.98, 1.98, 10.68], [0.0, 5.95, 11.94], [1.98, 3.96, 13.53], [0.0, 3.96, 14.88], [-1.98, 1.98, 14.88], [0.0, 5.95, 16.23], [1.98, 3.96, 17.85], [0.0, 3.96, 19.11], [-1.98, 1.98, 19.11], [0.0, 5.95, 20.38], [1.98, 3.96, 22.0], [0.0, 3.96, 23.34], [-1.98, 1.98, 23.34], [0.0, 5.95, 24.69], [1.98, 3.97, 26.31], [-0.0, 3.97, 27.57], [1.98, 5.95, 27.58], [0.0, 5.96, 28.85], [1.87, 3.91, 30.46], [-0.94, 0.95, 32.12], [-1.37, 2.89, 44.38], [0.06, 0.44, 44.07], [-1.17, 5.08, 42.89], [0.78, 3.15, 42.88], [1.66, 5.99, 42.07], [2.88, 3.23, 41.28], [0.82, 1.17, 41.16], [-0.26, 4.05, 40.26], [-1.18, 1.15, 39.36], [-3.17, 3.13, 39.36], [1.79, 2.14, 38.45], [-1.18, 3.13, 37.55], [0.8, 5.11, 37.55], [3.78, 4.1, 36.67], [-1.17, 5.11, 35.72], [0.81, 3.12, 35.75], [-2.08, 2.15, 34.84], [2.86, 3.06, 33.94], [0.81, 1.23, 33.92], [-0.03, 4.1, 32.79], [-2.97, 3.08, 32.33]], "largest_force_eV_per_A": 0.014}, "notes_on_the_results": {"warnings": ["LaCuOS's bare levels, and so the dipole, are those of its partly filled plane, and may be far from a real surface's. So may the line-up, where the crystals hardly bond.", "The joined cell has rearranged, moving an atom of Cu in LaCuOS by 1.5 Å, and another search could end elsewhere.", "The crystals have begun to react or mix, and the values include that. These atoms have lost at least half of their shortest bonds to their own crystal, and are bonded to the other: 1 S of LaCuOS (from Cu to Rh) and 1 Cu of LaCuOS (from S to Rh).", "Alone, the slab of LaCuOS has rearranged, moving an atom of Cu by 2.9 Å. Its bare levels are that slab's, and the work is measured against it."]}, "run_times": ["structure search with the learned potential PET-MAD and D3 (69 atoms): 115 s on 16 vCPUs (Intel Xeon).", "r²SCAN+rVV10 potentials and edges of a bulk crystal in our DFT code (8 atoms): 4 s on 16 vCPUs (AMD EPYC).", "HSE06 band edges of a bulk crystal in our DFT code (8 atoms): 9 s on 16 vCPUs (AMD EPYC).", "r²SCAN+rVV10 relaxation of a slab in our DFT code, 7 runs (21 to 69 atoms): 60 to 585 s each on 16 vCPUs (Intel Xeon).", "r²SCAN+rVV10 single point of a slab in our DFT code, 7 runs (21 to 69 atoms): 36 to 273 s each on 16 vCPUs (Intel Xeon)."]}